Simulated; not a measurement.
{"series": "The clean faces of WAl5 in P6_322 (182)", "what_changes": "the face and its ending", "about": "These values are gathered from the members' own records, and the series may have further members that aren't given here. A pair of members is compared in the methods that have both. The methods disagree on it if two put it in opposite orders, each by more than any stated margin, and it's otherwise too close to tell if one is within that margin. Signs are counted likewise. A percentage is null where the mean size is within the margin. Agreement between methods doesn't show that they're right.", "quantities": [{"quantity": "the surface energy, in J/m²", "methods_and_checks": ["Plane-wave PAW DFT, with no Hubbard U or spin–orbit coupling. rev-vdW-DF2 made the structures, and the other functionals are single points on those. Each energy had a search for lower electronic states, and is extrapolated to no smearing. optB88-vdW is close kin to rev-vdW-DF2, so their agreement shows little, and RPBE has no dispersion, which leaves layered and molecular crystals strained or unbound. Each slab is at least 12 Å thick, with the same ending on both sides and its middle held, and was shaken and relaxed in the face's smallest cell, so no larger reconstruction was searched. optB88-vdW and RPBE have spin on a slab only where rev-vdW-DF2 found a moment. Only up to nine faces with the smallest cells were tried, and none whose two sides can't be alike. Surface energies are at the middle of the range of chemical potentials, whose limits are where the film lies beside its neighbours among the solids that were calculated, by each functional's static energies. The indices are those of a cell with sides of 4.904, 4.904 and 8.863 Å. These surface energies and work functions haven't been checked against measurements."], "members": [{"member": "(0001), ending 1, whose outer planes as cut, with their depths in Å, are Al3 0.0; Al2W 2.2; Al3 4.4; Al2W 6.6", "rev-vdW-DF2": 1.37, "r²SCAN+rVV10": 1.53, "optB88-vdW": 1.23, "RPBE": 1.12}, {"member": "(10-10), ending 2, whose outer planes as cut, with their depths in Å, are Al4 0.0; Al3W 1.4; Al3W 2.8; Al4 4.2", "rev-vdW-DF2": 1.5, "r²SCAN+rVV10": 1.68, "optB88-vdW": 1.35, "RPBE": 1.29}, {"member": "(10-11), ending 7, whose outer planes as cut, with their depths in Å, are Al 0.0; Al 0.3; Al 0.7; Al 1.0", "rev-vdW-DF2": 1.54, "r²SCAN+rVV10": 1.75, "optB88-vdW": 1.37, "RPBE": 1.35}, {"member": "(10-11), ending 9, whose outer planes as cut, with their depths in Å, are Al 0.0; Al 0.3; Al 0.6; Al 0.9", "rev-vdW-DF2": 1.58, "r²SCAN+rVV10": 1.8, "optB88-vdW": 1.41, "RPBE": 1.37}, {"member": "(10-11), ending 8, whose outer planes as cut, with their depths in Å, are Al 0.0; Al 0.3; Al 0.6; Al 1.0", "rev-vdW-DF2": 1.59, "r²SCAN+rVV10": 1.82, "optB88-vdW": 1.42, "RPBE": 1.39}, {"member": "(10-11), ending 12, whose outer planes as cut, with their depths in Å, are Al 0.0; Al 0.3; Al 0.6; Al 1.0", "rev-vdW-DF2": 1.59, "r²SCAN+rVV10": 1.81, "optB88-vdW": 1.44, "RPBE": 1.35}, {"member": "(10-11), ending 11, whose outer planes as cut, with their depths in Å, are Al 0.0; Al 0.3; Al 0.6; Al 1.0", "rev-vdW-DF2": 1.61, "r²SCAN+rVV10": 1.81, "optB88-vdW": 1.45, "RPBE": 1.37}, {"member": "(10-11), ending 10, whose outer planes as cut, with their depths in Å, are Al 0.0; Al 0.3; Al 0.6; Al 0.9", "rev-vdW-DF2": 1.65, "r²SCAN+rVV10": 1.89, "optB88-vdW": 1.48, "RPBE": 1.43}, {"member": "(10-12), ending 1, whose outer planes as cut, with their depths in Å, are Al2 0.0; Al2 0.5; Al2 1.0; AlW 1.5", "rev-vdW-DF2": 1.68, "r²SCAN+rVV10": 1.94, "optB88-vdW": 1.51, "RPBE": 1.48}, {"member": "(10-12), ending 2, whose outer planes as cut, with their depths in Å, are Al2 0.0; Al2 0.5; AlW 1.0; Al2 1.5", "rev-vdW-DF2": 1.71, "r²SCAN+rVV10": 1.96, "optB88-vdW": 1.55, "RPBE": 1.49}, {"member": "(10-11), ending 1, whose outer planes as cut, with their depths in Å, are Al 0.0; Al 0.3; Al 0.7; W 1.0", "note": "Its atoms moved far, so it's no longer the ending that was cut.", "rev-vdW-DF2": 1.75, "r²SCAN+rVV10": 2.02, "optB88-vdW": 1.59, "RPBE": 1.53}, {"member": "(10-12), ending 5, whose outer planes as cut, with their depths in Å, are Al2 0.0; AlW 0.5; Al2 1.0; Al2 1.5", "rev-vdW-DF2": 2.07, "r²SCAN+rVV10": 2.34, "optB88-vdW": 1.9, "RPBE": 1.84}, {"member": "(10-10), ending 3, whose outer planes as cut, with their depths in Å, are Al3W 0.0; Al3W 1.4; Al4 2.8; AlW 4.2", "rev-vdW-DF2": 2.09, "r²SCAN+rVV10": 2.32, "optB88-vdW": 1.95, "RPBE": 1.83}, {"member": "(10-11), ending 5, whose outer planes as cut, with their depths in Å, are Al 0.0; W 0.3; Al 0.6; Al 1.0", "rev-vdW-DF2": 2.11, "r²SCAN+rVV10": 2.37, "optB88-vdW": 1.95, "RPBE": 1.87}, {"member": "(0001), ending 2, whose outer planes as cut, with their depths in Å, are Al2W 0.0; Al3 2.2; Al2W 4.4; Al3 6.6", "rev-vdW-DF2": 2.13, "r²SCAN+rVV10": 2.37, "optB88-vdW": 2.0, "RPBE": 1.8}, {"member": "(10-11), ending 2, whose outer planes as cut, with their depths in Å, are Al 0.0; Al 0.3; W 0.6; Al 1.0", "rev-vdW-DF2": 2.13, "r²SCAN+rVV10": 2.41, "optB88-vdW": 1.98, "RPBE": 1.87}, {"member": "(10-12), ending 3, whose outer planes as cut, with their depths in Å, are Al2 0.0; AlW 0.5; Al2 1.0; AlW 1.5", "rev-vdW-DF2": 2.13, "r²SCAN+rVV10": 2.39, "optB88-vdW": 1.97, "RPBE": 1.88}, {"member": "(10-10), ending 1, whose outer planes as cut, with their depths in Å, are Al3W 0.0; Al4 1.4; Al3W 2.9; Al2 4.2", "rev-vdW-DF2": 2.14, "r²SCAN+rVV10": 2.4, "optB88-vdW": 1.98, "RPBE": 1.9}, {"member": "(10-12), ending 6, whose outer planes as cut, with their depths in Å, are AlW 0.0; Al2 0.5; Al2 1.0; Al2 1.5", "rev-vdW-DF2": 2.19, "r²SCAN+rVV10": 2.46, "optB88-vdW": 2.03, "RPBE": 1.93}, {"member": "(10-12), ending 4, whose outer planes as cut, with their depths in Å, are AlW 0.0; Al2 0.5; AlW 1.0; Al2 1.5", "rev-vdW-DF2": 2.33, "r²SCAN+rVV10": 2.62, "optB88-vdW": 2.17, "RPBE": 2.05}, {"member": "(10-11), ending 6, whose outer planes as cut, with their depths in Å, are W 0.0; Al 0.3; Al 0.6; Al 1.0", "rev-vdW-DF2": 2.34, "r²SCAN+rVV10": 2.61, "optB88-vdW": 2.18, "RPBE": 2.08}, {"member": "(10-11), ending 3, whose outer planes as cut, with their depths in Å, are Al 0.0; W 0.3; Al 0.6; W 0.9", "rev-vdW-DF2": 2.53, "r²SCAN+rVV10": 2.84, "optB88-vdW": 2.38, "RPBE": 2.24}, {"member": "(10-11), ending 4, whose outer planes as cut, with their depths in Å, are W 0.0; Al 0.3; W 0.6; Al 0.9", "rev-vdW-DF2": 2.87, "r²SCAN+rVV10": 3.2, "optB88-vdW": 2.73, "RPBE": 2.57}], "agreement": {"margin": 0.03, "all methods": {"on_each_member's_sign": {"agree": 23, "disagree": 0}, "on_each_pair's_order": {"agree": 218, "disagree": 2, "too_close_to_tell": 33}}, "r²SCAN+rVV10 against rev-vdW-DF2": {"on_each_member's_sign": {"agree": 23, "disagree": 0}, "on_each_pair's_order": {"agree": 230, "disagree": 0, "too_close_to_tell": 23}, "mean_difference": 0.248, "mean_absolute_difference_as_percent_of_the_mean_size": 12.8, "mean_absolute_difference_in_changes_between_members_as_percent_of_their_mean_size": 10.4}, "optB88-vdW against rev-vdW-DF2": {"on_each_member's_sign": {"agree": 23, "disagree": 0}, "on_each_pair's_order": {"agree": 226, "disagree": 0, "too_close_to_tell": 27}, "mean_difference": -0.157, "mean_absolute_difference_as_percent_of_the_mean_size": 8.1, "mean_absolute_difference_in_changes_between_members_as_percent_of_their_mean_size": 2.9}, "RPBE against rev-vdW-DF2": {"on_each_member's_sign": {"agree": 23, "disagree": 0}, "on_each_pair's_order": {"agree": 224, "disagree": 1, "too_close_to_tell": 28}, "mean_difference": -0.243, "mean_absolute_difference_as_percent_of_the_mean_size": 12.5, "mean_absolute_difference_in_changes_between_members_as_percent_of_their_mean_size": 9.1}}}]}